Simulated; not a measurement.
{"series": "Adsorption of compounds of Hf on amorphous HfO₂ with 6.7 OH per nm², beyond DFT", "what_changes": "the ligands", "about": "These values are gathered from the members' own records, and the series may have further members that aren't given here. A pair of members is compared in the methods that have both. The methods disagree on it if two put it in opposite orders, each by more than any stated margin, and it's otherwise too close to tell if one is within that margin. Signs are counted likewise. A percentage is null where the mean size is within the margin. Agreement between methods doesn't show that they're right.", "quantities": [{"quantity": "adsorption energy, in eV", "methods_and_checks": ["Plane-wave PAW DFT, with one adsorbate in a periodic slab's cell. A learned potential proposed the poses, r²SCAN+rVV10 relaxed the best, and the other functionals took its lowest structure, which they relaxed again on metals and left as it was elsewhere, so another form may be lower in them. Each value is for the lowest structure found in which the adsorbate stays whole, counted from the clean slab and the free adsorbate, and is negative for binding. A member that reacted in every start, or in effect in its lowest structure, is missing. Reactions weren't searched for and no barrier was calculated, so a member with no remark on a lower product may be only metastable too. Members can also differ in their cell, as each one's coverage shows, and unlike surfaces in their slab's thickness and in how fully they're ended. The methods beyond DFT are single points on r²SCAN+rVV10's structures. The RPA takes the whole slab and PBEsol's orbitals, and rSE adds renormalised single excitations. A CCSD(T)-corrected value is RPA+rSE's on the slab, or failing that r²SCAN+rVV10's, plus CCSD(T)'s difference from it on a capped cluster."], "members": [{"member": "HfCl4", "note": "0.8 per nm²; Hf bonded to the surface's O at 2.13 Å, hydrogen-bonded, reaching below the outermost atoms; in r²SCAN+rVV10 its class is unchecked against measurements; in RPA+rSE its class is unchecked against measurements", "RPA+rSE": -2.87, "RPA": -2.64, "r²SCAN+rVV10": -2.85, "rev-vdW-DF2": -2.36, "RPBE-D3": -2.17, "HSE06-D3": -3.03, "ωB97M-V": -3.01}, {"member": "Hf(NMe2)4", "note": "0.8 per nm²; Hf bonded to the surface's O at 2.13 Å, hydrogen-bonded, with 1 Hf–O bond of the slab opened; the search also met a lower product of a reaction, at -3.05 eV in r²SCAN+rVV10; in r²SCAN+rVV10 its class is unchecked against measurements; in RPA+rSE its class is unchecked against measurements", "RPA+rSE": -2.27, "RPA": -1.88, "r²SCAN+rVV10": -2.19, "rev-vdW-DF2": -1.83, "RPBE-D3": -1.83, "HSE06-D3": -2.18, "ωB97M-V": -2.24}], "agreement": {"margin": 0.05, "all methods": {"on_each_member's_sign": {"agree": 2, "disagree": 0}, "on_each_pair's_order": {"agree": 1, "disagree": 0}}, "RPA against RPA+rSE": {"on_each_member's_sign": {"agree": 2, "disagree": 0}, "on_each_pair's_order": {"agree": 1, "disagree": 0}, "mean_difference": 0.31, "mean_absolute_difference_as_percent_of_the_mean_size": 12.1, "mean_absolute_difference_in_changes_between_members_as_percent_of_their_mean_size": 26.7}, "r²SCAN+rVV10 against RPA+rSE": {"on_each_member's_sign": {"agree": 2, "disagree": 0}, "on_each_pair's_order": {"agree": 1, "disagree": 0}, "mean_difference": 0.05, "mean_absolute_difference_as_percent_of_the_mean_size": 1.9, "mean_absolute_difference_in_changes_between_members_as_percent_of_their_mean_size": 10.0}, "rev-vdW-DF2 against RPA+rSE": {"on_each_member's_sign": {"agree": 2, "disagree": 0}, "on_each_pair's_order": {"agree": 1, "disagree": 0}, "mean_difference": 0.475, "mean_absolute_difference_as_percent_of_the_mean_size": 18.5, "mean_absolute_difference_in_changes_between_members_as_percent_of_their_mean_size": 11.7}, "RPBE-D3 against RPA+rSE": {"on_each_member's_sign": {"agree": 2, "disagree": 0}, "on_each_pair's_order": {"agree": 1, "disagree": 0}, "mean_difference": 0.57, "mean_absolute_difference_as_percent_of_the_mean_size": 22.2, "mean_absolute_difference_in_changes_between_members_as_percent_of_their_mean_size": 43.3}, "HSE06-D3 against RPA+rSE": {"on_each_member's_sign": {"agree": 2, "disagree": 0}, "on_each_pair's_order": {"agree": 1, "disagree": 0}, "mean_difference": -0.035, "mean_absolute_difference_as_percent_of_the_mean_size": 4.9, "mean_absolute_difference_in_changes_between_members_as_percent_of_their_mean_size": 41.7}, "ωB97M-V against RPA+rSE": {"on_each_member's_sign": {"agree": 2, "disagree": 0}, "on_each_pair's_order": {"agree": 1, "disagree": 0}, "mean_difference": -0.055, "mean_absolute_difference_as_percent_of_the_mean_size": 3.3, "mean_absolute_difference_in_changes_between_members_as_percent_of_their_mean_size": 28.3}}}]}